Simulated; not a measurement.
{"material": "Cmcm MgTi₂O₅(001) on P-4m2 CdZnTe₂(100) [zincblende (110)]", "family": "junctions of semiconductors and insulators", "design": {"substrate": "CdZnTe2", "film": "MgTi2O5", "fit": 1}, "method": "One abrupt interface between two stoichiometric slabs in vacuum, at 0 K, with the film strained to the substrate. Indices are on the axes of each space group's standard setting. Each crystal was relaxed beforehand in r²SCAN+rVV10 in VASP. The learned potential PET-MAD ranked its faces and endings, and with D3 chose the arrangement, and but for magnetic metals and some other magnets set the film's thinning and inner displacements and each slab's far face, which DFT holds as they are. r²SCAN+rVV10 in our DFT code (PAW, 480 eV, dipole correction) relaxed up to 6 Å on each side of the interface, and the same atoms of each slab alone, for up to three pairs of endings. The values are those of the pair with the highest work of separation less the cost of its two cuts, which is the potential's less what the bare slabs gain in DFT. Band edges are those of the unstrained bulk crystals in HSE06, plus any spin–orbit shift from r²SCAN in VASP, lined up by the atoms' potentials in each slab's middle, and followed to the interface along any field there.", "check_against_measurements": {"summary": "The valence offsets were compared with published measurements on 103 pairs, whatever face was measured, and the conduction offsets on 40, many of them derived from measured gaps. They were 0.91 and 0.93 eV off (root mean square). Half of the valence offsets were within 0.38 eV, but 19 missed by over 1 eV, and the worst by 3.9 eV. Sorted afterwards, those with a face that is said to be made neutral by a partly filled plane, or with a warning of a field, did no better than predicting no change, and those with a gap of over 6 eV were about 1.2 eV off. The work and the dipole are unchecked. About a fifth of the library was added after this comparison: most of its magnets, ordered alloys and semimetals, every crystal of over 24 atoms, and those with Pr, Nd or a noble gas.", "properties": {"valence offset": {"bar": "missed, with a mean error in a change of 0.92 eV, against a bar of 0.35 and 1.76 for predicting no change", "least_change_taken_as_resolved": "0.95 eV"}, "conduction offset": {"bar": "missed, with a mean error in a change of 0.70 eV, against a bar of 0.35 and 1.42 for predicting no change", "least_change_taken_as_resolved": "0.95 eV"}}}, "known_limit": "Our DFT code often warns that a k-mesh, which is shifted off Γ, lacks the crystal's symmetry. For 107 bulk crystals with that warning, the HSE06 gaps were within 0.1 eV of VASP's. Its effect on the slabs is untested.", "warnings": ["Under this face, CdZnTe₂'s ordered cell has planes with unlike shares of Cd and Zn, where a random alloy's are alike. So its bare levels and the values belong to this ordering and ending, and needn't be the alloy's.", "CdZnTe₂ is a small ordered cell, which stands for a crystal whose mixed atoms are usually disordered. Its gap and band edges may differ from a random one's by a few tenths of an eV.", "Nothing tests how far the two crystals would react in time, or whether this interface could be grown. Other faces, endings or oxygen contents can give very different values."], "substrate": {"formula": "CdZnTe2", "space_group": "P-4m2", "lattice_lengths_A": [4.431, 4.431, 6.381], "face": "(100)", "cells_in_the_ending": 1, "outer_planes_before_relaxing": "CdTe, ZnTe at 2.2 Å", "on_the_relaxed_bare_face": "each element's outermost atom lies at a depth of 0.0 Å for Te, 0.7 Å for Cd and 2.3 Å for Zn", "hse06_gap_eV": 1.53, "r2scan_rvv10_gap_without_spin_orbit_coupling_eV": 1.36, "spin_orbit_coupling_included": true, "bare_ionisation_energy_eV": 5.32, "bare_electron_affinity_eV": 3.79}, "film": {"formula": "MgTi2O5", "space_group": "Cmcm", "lattice_lengths_A": [3.732, 9.705, 9.969], "face": "(001)", "cells_in_the_ending": 1, "outer_planes_before_relaxing": "MgO, O at 1.4 Å, TiO at 1.8 Å", "on_the_relaxed_bare_face": "each element's outermost atom lies at a depth of 0.0 Å for O, 0.1 Å for Mg and 1.7 Å for Ti", "note": "The lattice lengths are the unstrained crystal's, and the bare levels the strained film's.", "hse06_gap_eV": 4.45, "r2scan_rvv10_gap_without_spin_orbit_coupling_eV": 3.23, "spin_orbit_coupling_included": false, "bare_ionisation_energy_eV": 6.16, "bare_electron_affinity_eV": 1.71}, "fit": "6 cells of MgTi₂O₅(001) on 4 of CdZnTe₂(100), with [100] along [011], in 113.1 Å² and 272 atoms; the film is strained by +4.5% and −0.4% in the plane and −1.3% along its normal", "values": {"valence_offset_eV": -2.23, "conduction_offset_eV": 0.69, "work_of_separation_J_per_m2": 0.39, "shortest_distance_across_A": 2.26, "interface_dipole_eV": -1.39, "alignment": "straddling (type I), with the lower conduction edge in CdZnTe₂ and the higher valence edge in CdZnTe₂"}, "standard_errors": {"work_of_separation_J_per_m2": 0.01, "valence_offset_eV": 0.03, "conduction_offset_eV": 0.03, "interface_dipole_eV": 0.02, "shortest_distance_across_A": 0.15}, "definitions": {"valence_offset_eV": "The film's valence edge less the substrate's.", "conduction_offset_eV": "The film's conduction edge less the substrate's.", "work_of_separation_J_per_m2": "The energy to part the interface into two relaxed slabs, with the film still strained.", "shortest_distance_across_A": "The shortest distance between an atom of the substrate and one of the film.", "interface_dipole_eV": "How far joining raises the film's levels against the substrate's, from where a common vacuum level puts them.", "standard_errors": "Rough allowances for tied endings, a field in a slab, charge in r²SCAN's bands or a semimetal's gap on the k-mesh. They aren't statistical, and leave out the method's own error."}, "search": ["the learned potential PET-MAD, with D3's dispersion, relaxed 64 placings of 4 pairs of endings, and has a work of separation of 0.41 J/m² for this one", "CdZnTe₂ ends, before relaxing and in one cell of its face, in CdTe, ZnTe at 2.2 Å", "MgTi₂O₅ ends, before relaxing and in one cell of its face, in MgO, O at 1.4 Å, TiO at 1.8 Å", "CdZnTe₂'s indices are on its ordered cell's axes, and its (100) is the (110) face of its parent zincblende"], "other_endings": ["in the same DFT with CdZnTe₂ ending in ZnTe, CdTe at 2.2 Å, which ranks 0.02 J/m² behind: valence offset −2.17 eV, conduction offset +0.75 eV, dipole −1.43 eV and work of separation 0.37 J/m², with a bare ionisation energy of 5.42 eV for CdZnTe₂ and O–Zn nearest across (its joined cell's furthest atom, of Zn, moved 0.87 Å)", "in the same DFT with CdZnTe₂ ending in ZnTe, CdTe at 2.2 Å and MgTi₂O₅ ending in O, TiO at 0.5 Å, TiO at 1.8 Å, O at 2.3 Å, which ranks 0.13 J/m² behind: valence offset −2.79 eV, conduction offset +0.13 eV, dipole −0.14 eV and work of separation 0.26 J/m², with a bare ionisation energy of 5.42 eV for CdZnTe₂, a bare ionisation energy of 8.07 eV for MgTi₂O₅ and O–Zn nearest across (its joined cell's furthest atom, of Zn, moved 0.92 Å)", "another pair of endings ties with the first, in this ranking or in the potential's alone, so its values could have come first"], "bonding": "shortest distance across 2.26 Å (O–Cd, the film's atom first); contacts within 1.17 times their covalent radii and 0.7 Å of both atoms' shortest: O–Cd 2.7 per nm² at 2.26–2.44 Å, Mg–Te 3.5 per nm² at 2.80–3.19 Å", "structure": {"cell_A": [[4.431, 6.381, 0.0], [-13.292, 6.381, 0.0], [0.0, 0.0, 56.0]], "symbols": "Zn Te Cd Te Zn Te Cd Te Zn Te Cd Te Zn Te Cd Te Zn Te Cd Te Zn Te Cd Te Zn Te Cd Te Zn Te Cd Te Zn Te Cd Te Zn Te Cd Te Zn Te Cd Te Zn Te Cd Te Zn Te Cd Te Zn Te Cd Te Zn Te Cd Te Zn Te Cd Te Zn Te Cd Te Zn Te Cd Te Zn Te Cd Te Zn Te Cd Te O Ti O O Ti O Mg O O Ti O O Ti O Mg O O Ti O O Ti O Mg O O Ti O O Ti O Mg O O Ti O O Ti O Mg O O Ti O O Ti O Mg O O Ti O O Ti O Mg O O Ti O O Ti O Mg O O Ti O O Ti O Mg O O Ti O O Ti O Mg O O Ti O O Ti O Mg O O Ti O O Ti O Mg O O Ti O O Ti O Mg O O Ti O O Ti O Mg O O Ti O O Ti O Mg O O Ti O O Ti O Mg O O Ti O O Ti O Mg O O Ti O O Ti O Mg O O Ti O O Ti O Mg O O Ti O O Ti O Mg O O Ti O O Ti O Mg O O Ti O O Ti O Mg O O Ti O O Ti O Mg O O Ti O O Ti O Mg O", "substrate_atoms": 80, "positions_from_the_learned_potential_A": [[-6.65, 9.16, 8.4], [-8.86, 8.03, 7.61], [-8.86, 6.47, 9.95], [-6.65, 11.1, 10.12], [-6.65, 9.57, 12.28], [-8.86, 8.11, 12.28], [-8.86, 6.38, 14.49], [-6.65, 11.03, 14.49], [-6.65, 9.57, 16.71], [-8.86, 8.11, 16.71], [-8.86, 6.38, 18.93], [-6.65, 11.03, 18.93], [-6.65, 9.57, 21.14], [-8.86, 8.11, 21.14], [-8.78, 6.41, 23.41], [-6.61, 11.09, 23.29], [-6.55, 9.64, 25.47], [-8.81, 8.2, 25.58], [-9.24, 6.82, 28.02], [-6.48, 10.96, 27.72], [-2.22, 9.16, 8.4], [-4.43, 8.03, 7.61], [-4.43, 6.47, 9.95], [-6.65, 4.72, 10.12], [-6.65, 3.19, 12.28], [-4.43, 8.11, 12.28], [-4.43, 6.38, 14.49], [-6.65, 4.65, 14.49], [-6.65, 3.19, 16.71], [-4.43, 8.11, 16.71], [-4.43, 6.38, 18.93], [-6.65, 4.65, 18.93], [-6.65, 3.19, 21.14], [-4.43, 8.11, 21.14], [-4.43, 6.45, 23.43], [-6.59, 4.65, 23.33], [-6.68, 3.26, 25.59], [-4.38, 8.15, 25.67], [-4.5, 6.33, 27.85], [-6.93, 5.17, 27.38], [-11.08, 9.16, 8.4], [-0.0, 1.64, 7.61], [0.0, 0.09, 9.95], [2.21, 4.72, 10.12], [2.22, 3.19, 12.28], [0.0, 1.73, 12.28], [0.0, 0.0, 14.49], [2.22, 4.65, 14.49], [2.22, 3.19, 16.71], [0.0, 1.73, 16.71], [0.0, 0.0, 18.93], [2.22, 4.65, 18.93], [2.22, 3.19, 21.14], [0.0, 1.73, 21.14], [-8.86, 12.74, 23.31], [2.15, 4.73, 23.29], [-11.02, 9.58, 25.4], [-0.0, 1.78, 25.5], [-8.79, 12.27, 27.04], [2.35, 4.37, 27.73], [-2.22, 2.78, 8.4], [-0.0, 8.03, 7.61], [0.0, 6.47, 9.95], [-2.22, 4.72, 10.12], [-2.22, 3.19, 12.28], [0.0, 8.11, 12.28], [0.0, 6.38, 14.49], [-2.22, 4.65, 14.49], [-2.22, 3.19, 16.71], [0.0, 8.11, 16.71], [0.0, 6.38, 18.93], [-2.22, 4.65, 18.93], [-2.22, 3.19, 21.14], [0.0, 8.11, 21.14], [-0.08, 6.47, 23.44], [-2.24, 4.66, 23.32], [-2.3, 3.11, 25.45], [-0.06, 8.06, 25.79], [0.06, 5.87, 27.66], [-2.37, 4.63, 27.56], [-0.58, 8.3, 48.39], [0.98, 4.92, 47.7], [1.66, 6.81, 47.82], [-0.54, 5.95, 46.69], [0.25, 7.76, 46.77], [1.64, 4.48, 46.1], [0.35, 5.34, 44.78], [0.83, 7.38, 44.83], [1.66, 4.57, 43.49], [0.14, 7.82, 43.01], [-0.55, 5.98, 42.97], [1.6, 6.88, 41.75], [0.92, 5.04, 41.71], [-0.6, 8.29, 41.23], [0.68, 7.52, 39.9], [0.21, 5.47, 39.9], [-0.59, 8.29, 38.57], [0.93, 5.05, 38.09], [1.6, 6.88, 38.06], [-0.55, 5.98, 36.83], [0.14, 7.82, 36.8], [1.65, 4.57, 36.32], [0.38, 5.34, 34.98], [0.85, 7.37, 34.99], [1.62, 4.52, 33.64], [0.13, 7.85, 33.21], [-0.56, 5.99, 33.14], [1.65, 6.84, 32.0], [0.87, 5.04, 31.84], [-0.57, 8.35, 31.37], [0.79, 7.5, 30.32], [0.11, 5.63, 30.12], [-5.75, 9.36, 48.39], [-4.19, 5.98, 47.7], [-3.51, 7.87, 47.82], [-5.71, 7.02, 46.69], [-4.91, 8.83, 46.77], [-3.52, 5.55, 46.1], [-4.82, 6.41, 44.78], [-4.34, 8.44, 44.83], [-3.51, 5.64, 43.49], [-5.03, 8.88, 43.01], [-5.71, 7.04, 42.97], [-3.56, 7.94, 41.75], [-4.24, 6.11, 41.71], [-5.77, 9.35, 41.23], [-4.49, 8.58, 39.9], [-4.95, 6.54, 39.9], [-5.76, 9.36, 38.57], [-4.24, 6.11, 38.09], [-3.56, 7.94, 38.06], [-5.71, 7.04, 36.83], [-5.03, 8.88, 36.8], [-3.51, 5.64, 36.32], [-4.78, 6.4, 34.97], [-4.33, 8.44, 34.99], [-3.54, 5.58, 33.62], [-5.08, 8.92, 33.2], [-5.74, 7.05, 33.14], [-3.57, 7.89, 32.0], [-4.24, 6.08, 31.85], [-5.81, 9.38, 31.37], [-4.46, 8.57, 30.29], [-4.98, 6.64, 30.05], [2.37, 4.04, 48.39], [-9.36, 7.04, 47.7], [-8.68, 8.93, 47.82], [-10.88, 8.08, 46.69], [-10.08, 9.89, 46.77], [-8.69, 6.61, 46.1], [-9.99, 7.47, 44.78], [-9.5, 9.5, 44.83], [-8.68, 6.7, 43.49], [-10.2, 9.95, 43.01], [-10.88, 8.11, 42.97], [-8.73, 9.0, 41.75], [-9.41, 7.17, 41.71], [2.36, 4.03, 41.23], [-9.66, 9.64, 39.9], [-10.12, 7.6, 39.9], [2.36, 4.04, 38.57], [-9.41, 7.17, 38.09], [-8.73, 9.0, 38.06], [-10.88, 8.11, 36.83], [-10.2, 9.95, 36.8], [-8.68, 6.7, 36.32], [-9.95, 7.45, 34.96], [-9.51, 9.5, 34.98], [-8.68, 6.64, 33.59], [-10.23, 9.95, 33.19], [-10.9, 8.11, 33.14], [-8.78, 8.94, 31.93], [-9.4, 7.09, 31.85], [2.3, 4.03, 31.34], [-9.67, 9.59, 30.18], [-10.11, 7.58, 29.95], [-2.8, 5.11, 48.39], [-1.24, 1.73, 47.7], [-0.55, 3.62, 47.82], [-2.75, 2.76, 46.69], [-1.96, 4.57, 46.77], [-0.57, 1.29, 46.1], [-1.87, 2.15, 44.78], [-1.38, 4.19, 44.83], [-0.56, 1.38, 43.49], [-2.08, 4.63, 43.01], [-2.76, 2.79, 42.97], [-0.61, 3.69, 41.75], [-1.29, 1.85, 41.71], [-2.81, 5.1, 41.23], [-1.54, 4.33, 39.9], [-2.0, 2.28, 39.9], [-2.81, 5.1, 38.57], [-1.29, 1.86, 38.09], [-0.61, 3.69, 38.06], [-2.76, 2.79, 36.83], [-2.08, 4.63, 36.8], [-0.56, 1.38, 36.32], [-1.83, 2.13, 34.97], [-1.37, 4.19, 34.98], [-0.55, 1.32, 33.65], [-2.07, 4.63, 33.19], [-2.76, 2.8, 33.15], [-0.6, 3.69, 31.94], [-1.3, 1.82, 31.83], [-2.81, 5.13, 31.32], [-1.49, 4.24, 30.18], [-2.08, 2.29, 30.22], [-7.97, 6.17, 48.39], [-1.98, 9.17, 47.7], [-5.72, 4.68, 47.82], [-7.92, 3.83, 46.69], [-7.13, 5.64, 46.77], [-1.31, 8.74, 46.1], [-2.61, 9.6, 44.78], [-6.55, 5.25, 44.83], [-1.3, 8.83, 43.49], [-7.25, 5.69, 43.01], [-7.93, 3.85, 42.97], [-5.78, 4.75, 41.75], [-2.03, 9.3, 41.71], [-7.98, 6.16, 41.23], [-6.7, 5.39, 39.9], [-2.74, 9.73, 39.9], [-7.98, 6.17, 38.57], [-2.03, 9.3, 38.09], [-5.78, 4.75, 38.06], [-7.93, 3.85, 36.83], [-7.25, 5.69, 36.8], [-1.3, 8.83, 36.32], [-2.59, 9.57, 34.98], [-6.54, 5.25, 34.97], [-1.32, 8.76, 33.68], [-7.19, 5.69, 33.18], [-7.94, 3.86, 33.14], [-5.76, 4.76, 31.93], [-2.09, 9.26, 31.85], [-7.95, 6.19, 31.28], [-6.62, 5.26, 30.16], [-2.88, 9.72, 30.26], [0.15, 0.85, 48.39], [-7.15, 10.23, 47.7], [-10.89, 5.74, 47.82], [-8.66, 11.27, 46.69], [-12.3, 6.7, 46.77], [-6.48, 9.8, 46.1], [-7.77, 10.66, 44.78], [-11.72, 6.31, 44.83], [-6.47, 9.89, 43.49], [-12.42, 6.76, 43.01], [-8.67, 11.3, 42.97], [-10.95, 5.81, 41.75], [-7.2, 10.36, 41.71], [0.14, 0.84, 41.23], [-11.87, 6.45, 39.9], [-7.91, 10.79, 39.9], [0.15, 0.85, 38.57], [-7.2, 10.37, 38.09], [-10.95, 5.81, 38.06], [-8.67, 11.3, 36.83], [-12.42, 6.76, 36.8], [-6.47, 9.89, 36.32], [-7.76, 10.65, 34.98], [-11.7, 6.31, 34.98], [-6.51, 9.83, 33.68], [-12.4, 6.78, 33.19], [-8.68, 11.29, 33.14], [-10.89, 5.8, 31.94], [-7.32, 10.33, 31.86], [0.21, 0.91, 31.32], [-11.76, 6.35, 30.22], [-8.14, 10.89, 30.32]], "relaxed_positions_A": [[-6.65, 9.16, 8.4], [-8.86, 8.03, 7.61], [-8.86, 6.47, 9.95], [-6.65, 11.1, 10.12], [-6.65, 9.57, 12.28], [-8.86, 8.11, 12.28], [-8.86, 6.38, 14.49], [-6.65, 11.03, 14.49], [-6.65, 9.57, 16.71], [-8.86, 8.11, 16.71], [-8.86, 6.38, 18.93], [-6.65, 11.03, 18.93], [-6.65, 9.57, 21.14], [-8.86, 8.11, 21.14], [-8.79, 6.4, 23.41], [-6.61, 11.1, 23.28], [-6.55, 9.65, 25.46], [-8.82, 8.19, 25.57], [-9.25, 6.81, 28.02], [-6.49, 10.95, 27.73], [-2.22, 9.16, 8.4], [-4.43, 8.03, 7.61], [-4.43, 6.47, 9.95], [-6.65, 4.72, 10.12], [-6.65, 3.19, 12.28], [-4.43, 8.11, 12.28], [-4.43, 6.38, 14.49], [-6.65, 4.65, 14.49], [-6.65, 3.19, 16.71], [-4.43, 8.11, 16.71], [-4.43, 6.38, 18.93], [-6.65, 4.65, 18.93], [-6.65, 3.19, 21.14], [-4.43, 8.11, 21.14], [-4.44, 6.44, 23.43], [-6.6, 4.64, 23.33], [-6.68, 3.25, 25.59], [-4.39, 8.14, 25.67], [-4.52, 6.32, 27.86], [-6.94, 5.16, 27.37], [-11.08, 9.16, 8.4], [-0.0, 1.64, 7.61], [0.0, 0.09, 9.95], [2.21, 4.72, 10.12], [2.22, 3.19, 12.28], [0.0, 1.73, 12.28], [0.0, 0.0, 14.49], [2.22, 4.65, 14.49], [2.22, 3.19, 16.71], [0.0, 1.73, 16.71], [0.0, 0.0, 18.93], [2.22, 4.65, 18.93], [2.22, 3.19, 21.14], [0.0, 1.73, 21.14], [-8.87, 12.76, 23.33], [2.15, 4.74, 23.28], [-11.01, 9.59, 25.39], [-0.0, 1.78, 25.52], [-8.79, 12.27, 27.04], [2.34, 4.37, 27.74], [-2.22, 2.78, 8.4], [-0.0, 8.03, 7.61], [0.0, 6.47, 9.95], [-2.22, 4.72, 10.12], [-2.22, 3.19, 12.28], [0.0, 8.11, 12.28], [0.0, 6.38, 14.49], [-2.22, 4.65, 14.49], [-2.22, 3.19, 16.71], [0.0, 8.11, 16.71], [0.0, 6.38, 18.93], [-2.22, 4.65, 18.93], [-2.22, 3.19, 21.14], [0.0, 8.11, 21.14], [-0.09, 6.48, 23.45], [-2.25, 4.66, 23.32], [-2.31, 3.11, 25.44], [-0.06, 8.05, 25.81], [0.04, 5.86, 27.7], [-2.38, 4.62, 27.56], [-0.58, 8.3, 48.38], [0.98, 4.92, 47.69], [1.67, 6.81, 47.82], [-0.53, 5.95, 46.68], [0.26, 7.76, 46.76], [1.65, 4.48, 46.1], [0.35, 5.34, 44.77], [0.84, 7.38, 44.83], [1.66, 4.57, 43.48], [0.14, 7.82, 43.0], [-0.54, 5.98, 42.97], [1.61, 6.88, 41.74], [0.93, 5.04, 41.71], [-0.59, 8.29, 41.23], [0.68, 7.52, 39.9], [0.22, 5.47, 39.9], [-0.59, 8.29, 38.56], [0.93, 5.05, 38.09], [1.61, 6.88, 38.05], [-0.54, 5.98, 36.83], [0.14, 7.82, 36.79], [1.66, 4.57, 36.31], [0.38, 5.34, 34.97], [0.85, 7.38, 34.99], [1.62, 4.53, 33.64], [0.13, 7.85, 33.21], [-0.56, 5.99, 33.14], [1.64, 6.84, 32.0], [0.88, 5.04, 31.84], [-0.57, 8.35, 31.37], [0.79, 7.51, 30.31], [0.11, 5.62, 30.12], [-5.75, 9.36, 48.38], [-4.19, 5.98, 47.69], [-3.5, 7.87, 47.82], [-5.7, 7.02, 46.68], [-4.91, 8.83, 46.76], [-3.52, 5.55, 46.1], [-4.82, 6.41, 44.77], [-4.33, 8.44, 44.83], [-3.51, 5.64, 43.48], [-5.03, 8.88, 43.0], [-5.71, 7.04, 42.97], [-3.56, 7.94, 41.74], [-4.24, 6.11, 41.71], [-5.76, 9.35, 41.23], [-4.48, 8.58, 39.9], [-4.95, 6.54, 39.9], [-5.76, 9.35, 38.56], [-4.24, 6.11, 38.09], [-3.56, 7.94, 38.05], [-5.71, 7.04, 36.83], [-5.03, 8.88, 36.79], [-3.51, 5.63, 36.31], [-4.78, 6.41, 34.97], [-4.34, 8.45, 34.99], [-3.54, 5.58, 33.63], [-5.06, 8.91, 33.2], [-5.74, 7.05, 33.14], [-3.57, 7.9, 32.0], [-4.25, 6.08, 31.86], [-5.81, 9.38, 31.36], [-4.45, 8.57, 30.28], [-4.97, 6.63, 30.06], [2.37, 4.04, 48.38], [-9.36, 7.04, 47.69], [-8.67, 8.93, 47.82], [-10.87, 8.08, 46.68], [-10.08, 9.89, 46.76], [-8.69, 6.61, 46.1], [-9.98, 7.47, 44.77], [-9.5, 9.5, 44.83], [-8.68, 6.7, 43.48], [-10.2, 9.94, 43.0], [-10.88, 8.11, 42.97], [-8.73, 9.0, 41.74], [-9.41, 7.17, 41.71], [2.36, 4.03, 41.23], [-9.65, 9.64, 39.9], [-10.12, 7.6, 39.9], [2.37, 4.04, 38.56], [-9.41, 7.17, 38.09], [-8.73, 9.0, 38.05], [-10.88, 8.11, 36.83], [-10.2, 9.95, 36.79], [-8.68, 6.7, 36.31], [-9.95, 7.46, 34.97], [-9.51, 9.51, 34.98], [-8.69, 6.64, 33.6], [-10.22, 9.95, 33.18], [-10.9, 8.11, 33.15], [-8.77, 8.95, 31.94], [-9.4, 7.1, 31.86], [2.31, 4.03, 31.34], [-9.66, 9.59, 30.18], [-10.1, 7.58, 29.96], [-2.8, 5.11, 48.38], [-1.23, 1.73, 47.69], [-0.55, 3.62, 47.82], [-2.75, 2.76, 46.68], [-1.96, 4.57, 46.76], [-0.57, 1.29, 46.1], [-1.86, 2.15, 44.77], [-1.38, 4.18, 44.83], [-0.55, 1.38, 43.48], [-2.07, 4.63, 43.0], [-2.76, 2.79, 42.97], [-0.61, 3.69, 41.74], [-1.29, 1.85, 41.71], [-2.81, 5.1, 41.23], [-1.53, 4.33, 39.9], [-2.0, 2.28, 39.9], [-2.8, 5.1, 38.56], [-1.29, 1.86, 38.09], [-0.61, 3.68, 38.05], [-2.76, 2.79, 36.83], [-2.08, 4.63, 36.79], [-0.56, 1.38, 36.31], [-1.83, 2.14, 34.97], [-1.38, 4.2, 34.98], [-0.55, 1.32, 33.65], [-2.06, 4.64, 33.19], [-2.75, 2.8, 33.15], [-0.6, 3.7, 31.94], [-1.3, 1.83, 31.84], [-2.81, 5.13, 31.33], [-1.49, 4.24, 30.19], [-2.07, 2.29, 30.22], [-7.96, 6.17, 48.38], [-1.97, 9.17, 47.69], [-5.72, 4.68, 47.82], [-7.92, 3.83, 46.68], [-7.12, 5.64, 46.76], [-1.3, 8.74, 46.1], [-2.6, 9.6, 44.77], [-6.55, 5.25, 44.83], [-1.29, 8.83, 43.48], [-7.24, 5.69, 43.0], [-7.92, 3.85, 42.97], [-5.78, 4.75, 41.74], [-2.02, 9.3, 41.71], [-7.98, 6.16, 41.23], [-6.7, 5.39, 39.9], [-2.73, 9.73, 39.9], [-7.97, 6.16, 38.56], [-2.02, 9.3, 38.09], [-5.78, 4.75, 38.05], [-7.92, 3.85, 36.83], [-7.24, 5.69, 36.79], [-1.29, 8.83, 36.31], [-2.59, 9.58, 34.98], [-6.54, 5.26, 34.97], [-1.31, 8.77, 33.68], [-7.2, 5.69, 33.17], [-7.93, 3.86, 33.14], [-5.76, 4.76, 31.94], [-2.09, 9.26, 31.86], [-7.94, 6.19, 31.3], [-6.62, 5.26, 30.16], [-2.86, 9.73, 30.26], [0.16, 0.85, 48.38], [-7.14, 10.23, 47.69], [-10.89, 5.74, 47.82], [-8.66, 11.27, 46.68], [-12.29, 6.7, 46.76], [-6.47, 9.8, 46.1], [-7.77, 10.66, 44.77], [-11.72, 6.31, 44.83], [-6.46, 9.89, 43.48], [-12.41, 6.75, 43.0], [-8.66, 11.3, 42.97], [-10.94, 5.81, 41.74], [-7.19, 10.36, 41.71], [0.15, 0.84, 41.23], [-11.87, 6.45, 39.9], [-7.9, 10.79, 39.9], [0.15, 0.85, 38.56], [-7.19, 10.36, 38.09], [-10.94, 5.81, 38.05], [-8.66, 11.3, 36.83], [-12.41, 6.76, 36.79], [-6.46, 9.89, 36.31], [-7.76, 10.66, 34.98], [-11.71, 6.32, 34.99], [-6.5, 9.83, 33.68], [-12.4, 6.78, 33.18], [-8.68, 11.29, 33.15], [-10.89, 5.81, 31.94], [-7.31, 10.33, 31.86], [0.21, 0.91, 31.33], [-11.77, 6.36, 30.22], [-8.13, 10.89, 30.32]], "largest_force_eV_per_A": 0.028}, "run_times": ["structure search with the learned potential PET-MAD and D3 (272 atoms): 821 s on 16 vCPUs (AMD EPYC).", "r²SCAN+rVV10 potentials and edges of a bulk crystal in our DFT code, 2 runs (4 to 16 atoms): 5 to 15 s each on 16 vCPUs (AMD EPYC, Intel Xeon).", "HSE06 band edges of a bulk crystal in our DFT code, 2 runs (4 to 16 atoms): 8 to 21 s each on 16 vCPUs (AMD EPYC, Intel Xeon).", "r²SCAN+rVV10 relaxation of a slab in our DFT code, 7 runs (80 to 272 atoms): 77 to 1,764 s each on 16 vCPUs (Intel Xeon).", "r²SCAN+rVV10 single point of a slab in our DFT code, 3 runs (272 atoms): 506 to 729 s each on 60 vCPUs (Intel Xeon).", "r²SCAN+rVV10 single point of a slab in our DFT code, 4 runs (80 to 192 atoms): 124 to 314 s each on 16 vCPUs (Intel Xeon)."]}